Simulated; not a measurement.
{"formula": "LaY3V4O16", "space_group": "C222", "property": "phonon spectrum", "method": {"name": "harmonic phonons by finite displacements in r²SCAN", "program": "The DFT code for the forces and phonopy 4.13 for the interpolation, with our own scripts for the force constants and sums", "known_error": "In our tests of r²SCAN on insulators without moments, the highest optical frequency at Γ, without any longitudinal shift, was typically 1.3% from the measured one (91 crystals) and the entropy at 298 K 1.2% (62), with nine in ten within about 6 and 4%, but one soft polar mode was 30% too low."}, "notes": ["The force constants are from frozen waves at 6 distinct wavevectors, on a superlattice that is at least 11 Å across.", "The LO–TO splitting is from Born charges and ε∞ found by perturbation theory with r²SCAN.", "The optical frequencies at Γ are without the shift of the longitudinal modes.", "The sums over the modes are given whether or not the crystal survives to each temperature, and leave out anharmonicity and thermal expansion.", "An instability between the calculated wavevectors could be missed, as could a weak one to a uniform strain.", "The Debye temperature is that of a Debye spectrum with the same mean frequency, and can lie far from the usual one, which rests on the sound waves.", "The dispersion's lines are in the reciprocal axes of the conventional cell, and run from Γ up to the wave that doubles the primitive cell. A point with * is interpolated, which is least sure for the lowest branches, and can make a real mode imaginary. At ζ = 0 the longitudinal modes have their shift for that direction.", "Wavevectors q are in the reciprocal axes of the conventional cell. After ≡ comes the shortest equivalent one.", "The remaining notes are on the crystal's structure and ground state.", "In our tests on thirteen oxides of pentavalent V, the gap in r²SCAN was from 13% narrower than the measured one to 30% wider, and more often wider."], "values": {"has_imaginary_modes": false, "highest_frequency_cm-1": 963, "optical_frequencies_at_gamma_cm-1": [87, 90, 92, 122, 128, 130, 131, 145, 146, 153, 157, 157, 158, 164, 164, 170, 178, 179, 193, 199, 199, 209, 214, 237, 249, 249, 249, 251, 254, 258, 261, 261, 265, 267, 299, 308, 308, 308, 330, 330, 345, 345, 347, 379, 385, 385, 427, 427, 436, 454, 459, 477, 486, 785, 786, 803, 804, 809, 822, 826, 826, 836, 838, 876, 888, 888, 908, 909, 912], "highest_longitudinal_frequency_at_gamma_cm-1": 960, "frequencies_at_zone_boundary_cm-1": {"q = (0, 0, 1/2)": [51, 51, 71, 73, 93, 93, 105, 112, 122, 128, 139, 145, 146, 158, 161, 162, 163, 167, 170, 176, 179, 197, 209, 214, 216, 216, 235, 244, 247, 248, 252, 253, 269, 269, 276, 277, 283, 287, 309, 309, 313, 317, 330, 335, 368, 370, 371, 371, 394, 401, 438, 445, 450, 458, 480, 484, 789, 795, 809, 810, 823, 824, 829, 837, 854, 856, 883, 892, 904, 907, 925, 928], "q = (1, 0, 0) ≡ (0, 1, 0)": [51, 52, 88, 92, 113, 118, 126, 137, 138, 139, 154, 155, 155, 160, 163, 164, 170, 172, 173, 182, 182, 184, 197, 198, 215, 217, 226, 251, 254, 255, 257, 260, 262, 263, 264, 264, 284, 295, 296, 298, 302, 307, 330, 331, 344, 346, 370, 370, 408, 408, 427, 429, 449, 477, 479, 492, 779, 780, 804, 804, 827, 829, 849, 849, 874, 884, 884, 888, 900, 901, 908, 913], "q = (1/2, 1/2, 1/2)": [76, 78, 98, 103, 116, 119, 125, 127, 131, 132, 133, 135, 146, 148, 158, 167, 183, 190, 192, 195, 200, 205, 208, 212, 227, 230, 244, 249, 252, 253, 254, 260, 268, 269, 279, 283, 285, 292, 310, 311, 324, 325, 328, 333, 347, 349, 360, 366, 392, 400, 410, 415, 444, 456, 505, 508, 791, 792, 795, 796, 798, 799, 829, 831, 842, 845, 880, 890, 902, 902, 951, 956], "q = (1, 0, 1/2) ≡ (0, 1, 1/2)": [80, 85, 87, 88, 108, 111, 113, 118, 148, 148, 149, 152, 155, 158, 163, 171, 173, 175, 176, 178, 182, 184, 188, 192, 217, 219, 225, 250, 251, 254, 258, 258, 262, 262, 265, 266, 289, 294, 300, 301, 307, 308, 315, 316, 358, 360, 362, 364, 413, 416, 418, 423, 454, 476, 483, 487, 788, 791, 793, 795, 835, 835, 838, 840, 876, 887, 890, 891, 899, 900, 902, 911], "q = (1/2, 1/2, 0)": [96, 102, 106, 109, 112, 115, 115, 121, 124, 128, 133, 137, 138, 138, 167, 177, 182, 187, 188, 192, 197, 199, 202, 209, 229, 231, 240, 246, 253, 254, 256, 267, 275, 276, 280, 280, 282, 290, 313, 313, 320, 323, 331, 332, 349, 356, 361, 363, 390, 398, 410, 415, 446, 458, 501, 504, 791, 791, 793, 793, 801, 803, 820, 820, 858, 860, 880, 890, 902, 902, 948, 954]}, "dispersion_cm-1": {"(ζ, 0, 0)": {"ζ = 0": [0, 0, 0, 87, 90, 92, 122, 128, 130, 131, 145, 146, 153, 157, 157, 158, 164, 164, 171, 178, 179, 193, 199, 199, 214, 227, 249, 249, 249, 249, 251, 258, 261, 261, 263, 265, 299, 308, 308, 308, 330, 330, 345, 345, 347, 350, 379, 385, 385, 427, 427, 440, 454, 460, 477, 486, 785, 786, 803, 804, 818, 826, 826, 836, 838, 876, 888, 888, 908, 909, 912, 960], "ζ = 1/2*": [68, 71, 97, 100, 110, 120, 128, 130, 133, 135, 137, 138, 145, 148, 156, 171, 173, 182, 191, 195, 206, 209, 210, 216, 219, 233, 242, 248, 251, 252, 255, 258, 266, 275, 276, 286, 288, 296, 306, 315, 317, 322, 328, 340, 348, 349, 360, 373, 384, 404, 405, 415, 447, 464, 481, 517, 787, 789, 791, 797, 801, 807, 813, 827, 832, 878, 890, 899, 904, 916, 918, 960], "ζ = 1": [51, 52, 88, 92, 113, 118, 126, 137, 138, 139, 154, 155, 155, 160, 163, 164, 170, 172, 173, 182, 182, 184, 197, 198, 215, 217, 226, 251, 254, 255, 257, 260, 262, 263, 264, 264, 284, 295, 296, 298, 302, 307, 330, 331, 344, 346, 370, 370, 408, 408, 427, 429, 449, 477, 479, 492, 779, 780, 804, 804, 827, 829, 849, 849, 874, 884, 884, 888, 900, 901, 908, 913]}, "(0, ζ, 0)": {"ζ = 0": [0, 0, 0, 87, 90, 92, 123, 128, 130, 131, 145, 147, 153, 157, 158, 158, 164, 165, 170, 178, 179, 199, 199, 209, 213, 224, 237, 249, 249, 249, 251, 254, 258, 261, 265, 267, 299, 301, 308, 308, 308, 330, 330, 345, 345, 347, 379, 385, 385, 427, 427, 436, 454, 459, 477, 486, 786, 803, 804, 809, 822, 826, 827, 836, 837, 876, 888, 888, 908, 909, 912, 931], "ζ = 1/2*": [45, 72, 87, 89, 96, 107, 108, 110, 129, 136, 142, 149, 154, 156, 160, 166, 167, 171, 173, 175, 182, 186, 194, 215, 216, 223, 225, 244, 246, 250, 255, 258, 262, 266, 271, 272, 288, 294, 302, 307, 308, 316, 317, 332, 363, 364, 368, 371, 395, 416, 418, 443, 448, 467, 485, 485, 790, 793, 794, 808, 822, 835, 837, 838, 855, 879, 890, 890, 901, 903, 906, 928], "ζ = 1": [51, 52, 88, 92, 113, 118, 126, 137, 138, 139, 154, 155, 155, 160, 163, 164, 170, 172, 173, 182, 182, 184, 197, 198, 215, 217, 226, 251, 254, 255, 257, 260, 262, 263, 264, 264, 284, 295, 296, 298, 302, 307, 330, 331, 344, 346, 370, 370, 408, 408, 427, 429, 449, 477, 479, 492, 779, 780, 804, 804, 827, 829, 849, 849, 874, 884, 884, 888, 900, 901, 908, 913]}, "(0, 0, ζ)": {"ζ = 0": [0, 0, 0, 87, 90, 92, 122, 128, 130, 131, 145, 146, 154, 157, 157, 158, 164, 164, 170, 178, 191, 193, 199, 209, 214, 216, 237, 249, 249, 251, 254, 254, 258, 261, 265, 267, 296, 302, 308, 308, 308, 330, 330, 345, 345, 348, 379, 385, 385, 427, 427, 436, 454, 459, 477, 486, 785, 803, 804, 809, 822, 826, 827, 836, 838, 876, 888, 888, 908, 909, 912, 932], "ζ = 1/4*": [26, 38, 48, 73, 94, 95, 118, 124, 129, 129, 136, 141, 147, 157, 159, 164, 166, 167, 174, 175, 177, 195, 209, 210, 214, 217, 236, 245, 248, 249, 252, 256, 265, 265, 268, 272, 288, 296, 308, 308, 318, 321, 325, 342, 355, 356, 381, 381, 384, 413, 437, 439, 452, 459, 479, 485, 787, 798, 808, 809, 823, 825, 828, 837, 841, 870, 884, 892, 904, 908, 919, 931], "ζ = 1/2": [51, 51, 71, 73, 93, 93, 105, 112, 122, 128, 139, 145, 146, 158, 161, 162, 163, 167, 170, 176, 179, 197, 209, 214, 216, 216, 235, 244, 247, 248, 252, 253, 269, 269, 276, 277, 283, 287, 309, 309, 313, 317, 330, 335, 368, 370, 371, 371, 394, 401, 438, 445, 450, 458, 480, 484, 789, 795, 809, 810, 823, 824, 829, 837, 854, 856, 883, 892, 904, 907, 925, 928]}}, "density_of_states": {"bin_width_cm-1": 50, "percent_of_modes": [0, 4, 14, 13, 8, 13, 9, 6, 6, 3, 1, 0, 0, 0, 0, 5, 7, 5, 5, 1]}, "mean_frequency_cm-1": 384, "mean_frequency_by_element_cm-1": {"La": 149, "Y": 175, "V": 429, "O": 426}, "debye_temperature_of_the_mean_frequency_K": 736, "widest_gap_cm-1": 262, "branch_groups": [{"branches": 56, "range_cm-1": [0, 517], "kinetic_energy_percent": {"O": 64, "Y": 16, "V": 15}}, {"branches": 16, "range_cm-1": [779, 963], "kinetic_energy_percent": {"O": 76, "V": 24}}], "zero_point_energy_meV_per_atom": 71.3, "vibrational_free_energy_meV_per_atom": {"50 K": 71, "100 K": 70, "200 K": 60, "298 K": 44, "600 K": -43, "1000 K": -212}, "vibrational_entropy_J_per_K_mol_atoms": {"50 K": 1.1, "100 K": 4.8, "200 K": 13.0, "298 K": 19.8, "600 K": 34.4, "1000 K": 46.4}, "isochoric_heat_capacity_J_per_K_mol_atoms": {"50 K": 2.8, "100 K": 8.4, "200 K": 15.1, "298 K": 18.5, "600 K": 22.7, "1000 K": 24.0}, "isochoric_specific_heat_at_298_K_J_per_g_K": 0.514, "mean_on_site_force_constant_N_per_m": {"La": 229, "Y": 193, "V": 814, "O": 239}, "rms_displacement_along_one_axis_at_298_K_Å": {"La": 0.07, "Y": 0.071, "V": 0.068, "O": 0.098}, "rms_displacement_along_one_axis_at_0_K_Å": {"La": 0.032, "Y": 0.036, "V": 0.037, "O": 0.061}, "rms_displacement_by_axis_at_298_K_Å": {"La": {"a": 0.06, "b": 0.075, "c": 0.073}, "Y": {"a": 0.067, "b": 0.073, "c": 0.074}, "V": {"a": 0.06, "b": 0.072, "c": 0.072}, "O": {"a": 0.088, "b": 0.103, "c": 0.103}}}, "structure": {"cell": {"a": 6.353, "b": 10.169, "c": 10.232}, "sites": [["La", "2a", 0, 0, 0], ["Y", "2c", 0.5, 0, 0.5], ["Y", "4k", 0.25, 0.25, 0.2549], ["V", "2b", 0, 0.5, 0], ["V", "2d", 0, 0, 0.5], ["V", "4k", 0.25, 0.25, 0.7403], ["O", "8l", 0.0745, 0.1621, 0.831], ["O", "8l", 0.0768, 0.3428, 0.6518], ["O", "8l", 0.1656, 0.4064, 0.0931], ["O", "8l", 0.1719, 0.0914, 0.4089]], "relaxed_in": "r²SCAN", "starting_structure": "a guess, made by putting other elements into another crystal's structure, and relaxing or resizing it with learned potentials"}, "ground_state": {"method": "r²SCAN", "program": "dft", "energy_above_hull_meV_per_atom": 9, "magnetic_order": "none"}, "notes_on_the_results": {"notes": ["The zone's boundary is listed only where a wave doubles the cell. The softest mode there has 34% of its kinetic energy on La, 25% on O, 21% on V and 20% on Y, and moves the atoms mostly along a."]}, "run_times": {"this_property": ["r²SCAN single point (24 atoms, 64 k-points): 34 s on 4 vCPUs (Intel Xeon).", "r²SCAN single point, 170 runs: from 10 s (24 atoms, 64 k-points) to 61 s (48 atoms, 32 k-points) on 16 vCPUs, summing to 65 min.", "r²SCAN DFPT permittivity and Born charges with their ground state (24 atoms, 32 k-points, further k-points of its own for the field's response): 17 s on 16 vCPUs (AMD EPYC).", "phonopy, phonon spectrum and thermal properties from given force constants (24 atoms): 5 s on 4 vCPUs (AMD EPYC).", "phonopy, phonon density of states from given force constants (24 atoms): 2 s on 4 vCPUs (AMD EPYC).", "phonopy, phonon dispersion from given force constants (24 atoms): 2 s on 4 vCPUs (AMD EPYC).", "Together these used 18 vCPU-hours."]}}